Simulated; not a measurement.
{"material": "P6/mmm YSi₂(11-20) on I4/m Ga₂Te₅(100)", "family": "metals on semiconductors and insulators", "design": {"substrate": "Ga2Te5", "film": "YSi2 P6/mmm", "fit": 1}, "method": "One abrupt interface between two stoichiometric slabs in vacuum, at 0 K, with the film strained to the substrate. Indices are on the axes of each space group's standard setting. Each crystal was relaxed beforehand in r²SCAN+rVV10 in VASP. The learned potential PET-MAD ranked its faces and endings, and with D3 chose the arrangement, and but for magnetic metals and some other magnets set the film's thinning and inner displacements and each slab's far face, which DFT holds as they are. r²SCAN+rVV10 in our DFT code (PAW, 480 eV, dipole correction) relaxed up to 6 Å on each side of the interface, and the same atoms of each slab alone, for up to three pairs of endings. The values are those of the pair with the highest work of separation less the cost of its two cuts, which is the potential's less what the bare slabs gain in DFT. Band edges are those of the unstrained bulk crystals in HSE06, plus any spin–orbit shift from r²SCAN in VASP, lined up by the atoms' potentials in each slab's middle, and followed to the interface along any field there.", "check_against_measurements": {"summary": "The barriers were compared with published measurements on 249 pairs, whatever face was measured and with a pair's two barriers related by its measured gap, and were 0.45 eV off for electrons and 0.53 for holes (root mean square), with the largest misses on wide gaps. Their differences between two substrates under one metal beat predicting none, though for electrons only narrowly without the gaps of over 5 eV, but those between two metals on one substrate didn't: they were 0.44 eV off against 0.38, though 70% of those measured at 0.2 eV or more had the right sign. The works were compared with those of 62 pairs, mostly from liquid drops on ceramics or glass and then raised by 28% (the median by which the solid metals' calculated surface energies exceed their liquids' measured surface tensions), and were 0.76 J/m² too high on average, most of all on nitrides, SiC and diamond, and their differences were worse than predicting none (1.04 against 0.54 J/m²). The dipole is unchecked. Where two metals' barriers were calculated to differ by 0.65 eV or more, the measured difference was typically a third of that, so a ranking of metals is the calculation's, and may not hold in real contacts. The 25 electron barriers that were calculated at 0.6 eV or less, with 1.5 eV or more for holes, were 0.5 eV too low on average. About a fifth of the library was added after this comparison: most of its magnets, ordered alloys and semimetals, every crystal of over 24 atoms, and those with Pr, Nd or a noble gas. Eleven electron barriers with those metals, seven of them Cr's, were then 0.77 eV off, or 0.43 without Cr on BN, which was 2.2 eV too low. Three more were stopped unfinished.", "properties": {"electron barrier": {"bar": "missed, with an error in a change of substrate of 0.63 eV, against a bar of 0.40 and 1.31 for predicting no change", "least_change_taken_as_resolved": "0.65 eV"}, "hole barrier": {"bar": "missed, with an error in a change of substrate of 0.80 eV, against a bar of 0.40 and 1.71 for predicting no change", "least_change_taken_as_resolved": "0.8 eV"}}, "failed": {"a barrier's change between two metals on one substrate": "an error of 0.44 eV, against a bar of 0.40 and 0.38 for predicting no change", "work of separation": "an error in a change of 1.04 J/m², against a bar of 0.45 and 0.54 for predicting no change"}}, "known_limit": "Against measurements of liquid metals on crystals with a gap, this method's works of separation did worse than predicting no change. They are those of ideal, clean faces, and can be many times the measured ones, above all on diamond, SiC and nitrides.", "warnings": ["Nothing tests how far the two crystals would react in time, or whether this interface could be grown. Other faces, endings or oxygen contents can give very different values."], "caution": "Some of these results are doubtful; see the notes after them.", "substrate": {"formula": "Ga2Te5", "space_group": "I4/m", "lattice_lengths_A": [8.016, 8.016, 6.861], "face": "(100)", "cells_in_the_ending": 1, "outer_planes_before_relaxing": "Te₂, Ga₂Te at 1.5 Å, Te₂ at 2.9 Å", "on_the_relaxed_bare_face": "each element's outermost atom lies at a depth of 0.0 Å for Te and 1.4 Å for Ga", "hse06_gap_eV": 1.5, "r2scan_rvv10_gap_without_spin_orbit_coupling_eV": 1.18, "spin_orbit_coupling_included": true, "bare_ionisation_energy_eV": 5.89, "bare_electron_affinity_eV": 4.39}, "film": {"formula": "YSi2", "space_group": "P6/mmm", "lattice_lengths_A": [4.067, 4.067, 3.975], "face": "(11-20)", "cells_in_the_ending": 1, "outer_planes_before_relaxing": "YSi₂, YSi₂ at 2.0 Å", "on_the_relaxed_bare_face": "each element's outermost atom lies at a depth of 0.0 Å for Si and 0.3 Å for Y", "note": "The lattice lengths are the unstrained crystal's, and the bare levels the strained film's.", "bare_work_function_eV": 3.83}, "fit": "2 cells of YSi₂(11-20) on 1 of Ga₂Te₅(100), with [1-100] along [001], in 55.0 Å² and 78 atoms; the film is strained by +0.8% and −2.6% in the plane and +1.8% along its normal", "values": {"electron_barrier_eV": 1.22, "hole_barrier_eV": 0.27, "work_of_separation_J_per_m2": 0.55, "shortest_distance_across_A": 2.62, "interface_dipole_eV": -1.79}, "standard_errors": {}, "definitions": {"electron_barrier_eV": "The substrate's conduction edge less the Fermi level.", "hole_barrier_eV": "The Fermi level less the substrate's valence edge.", "work_of_separation_J_per_m2": "The energy to part the interface into two relaxed slabs, with the film still strained.", "shortest_distance_across_A": "The shortest distance between an atom of the substrate and one of the film.", "interface_dipole_eV": "How far joining raises the film's levels against the substrate's, from where a common vacuum level puts them."}, "search": ["the learned potential PET-MAD, with D3's dispersion, relaxed 32 placings, and has a work of separation of 0.66 J/m² for this one", "Ga₂Te₅ ends, before relaxing and in one cell of its face, in Te₂, Ga₂Te at 1.5 Å, Te₂ at 2.9 Å", "YSi₂ ends, before relaxing and in one cell of its face, in YSi₂, YSi₂ at 2.0 Å"], "other_endings": [], "bonding": "shortest distance across 2.62 Å (Si–Te, the film's atom first); contacts within 1.17 times their covalent radii and 0.7 Å of both atoms' shortest: Si–Te 5.5 per nm² at 2.62–2.79 Å, Y–Te 5.5 per nm² at 3.17–3.41 Å", "structure": {"cell_A": [[6.861, 0.0, 0.0], [0.0, 8.016, 0.0], [0.0, 0.0, 50.4]], "symbols": "Te Te Ga Ga Te Te Te Te Te Ga Ga Te Te Te Te Te Ga Ga Te Te Te Te Te Ga Ga Te Te Te Te Te Ga Ga Te Te Te Te Te Ga Ga Te Te Te Y Si Si Y Si Si Y Si Si Y Si Si Y Si Si Y Si Si Y Si Si Y Si Si Y Si Si Y Si Si Y Si Si Y Si Si", "substrate_atoms": 42, "positions_from_the_learned_potential_A": [[3.43, 1.29, 7.4], [6.86, 6.47, 7.32], [1.67, 7.83, 8.72], [5.19, 7.83, 8.72], [3.43, 3.82, 9.0], [6.86, 1.38, 10.11], [3.43, 6.61, 10.32], [6.86, 5.33, 11.27], [3.43, 2.45, 11.41], [5.15, 4.01, 12.76], [1.72, 4.01, 12.76], [0.0, 0.0, 12.76], [3.43, 5.49, 14.12], [0.0, 2.64, 14.24], [3.43, 1.36, 15.28], [0.0, 6.53, 15.4], [1.72, 0.0, 16.77], [5.15, 0.0, 16.77], [3.43, 4.01, 16.77], [0.0, 1.48, 18.13], [3.43, 6.65, 18.25], [0.0, 5.37, 19.29], [3.43, 2.52, 19.41], [5.15, 4.01, 20.78], [1.72, 4.01, 20.78], [0.0, 0.0, 20.78], [3.43, 5.49, 22.14], [0.0, 2.64, 22.26], [3.43, 1.36, 23.3], [0.0, 6.53, 23.42], [1.72, 0.0, 24.78], [5.15, 0.0, 24.78], [3.43, 4.01, 24.78], [6.86, 1.38, 26.18], [3.43, 6.63, 26.27], [6.75, 5.62, 27.62], [3.5, 2.47, 27.42], [5.18, 3.94, 28.84], [1.6, 3.89, 28.5], [6.77, 7.01, 30.86], [3.21, 4.99, 30.42], [0.1, 2.33, 30.02], [5.42, 2.85, 42.8], [3.19, 4.85, 43.08], [0.8, 4.85, 43.08], [1.99, 2.85, 41.0], [6.61, 4.85, 40.98], [4.24, 4.85, 40.98], [5.42, 2.85, 38.91], [3.14, 4.85, 38.94], [0.84, 4.86, 38.93], [1.99, 2.85, 36.9], [6.62, 4.86, 36.85], [4.29, 4.85, 36.92], [5.41, 2.84, 34.94], [3.13, 4.82, 34.88], [0.76, 4.88, 34.68], [1.96, 2.91, 32.73], [6.65, 4.9, 32.49], [4.36, 4.82, 32.92], [5.42, 6.85, 42.8], [3.19, 0.84, 43.08], [0.8, 0.84, 43.08], [1.99, 6.85, 41.0], [6.61, 0.84, 40.98], [4.24, 0.85, 40.98], [5.42, 6.86, 38.91], [3.14, 0.84, 38.94], [0.84, 0.85, 38.93], [1.99, 6.85, 36.89], [6.6, 0.82, 36.88], [4.28, 0.85, 36.9], [5.38, 6.87, 34.91], [3.14, 0.9, 34.85], [0.8, 0.82, 34.77], [2.16, 6.84, 32.9], [6.57, 0.95, 32.7], [4.21, 0.89, 32.78]], "relaxed_positions_A": [[3.43, 1.29, 7.4], [6.86, 6.47, 7.32], [1.67, 7.83, 8.72], [5.19, 7.83, 8.72], [3.43, 3.82, 9.0], [6.86, 1.38, 10.11], [3.43, 6.61, 10.32], [6.86, 5.33, 11.27], [3.43, 2.45, 11.41], [5.15, 4.01, 12.76], [1.72, 4.01, 12.76], [0.0, 0.0, 12.76], [3.43, 5.49, 14.12], [0.0, 2.64, 14.24], [3.43, 1.36, 15.28], [0.0, 6.53, 15.4], [1.72, 0.0, 16.77], [5.15, 0.0, 16.77], [3.43, 4.01, 16.77], [0.0, 1.48, 18.13], [3.43, 6.65, 18.25], [0.0, 5.37, 19.29], [3.43, 2.52, 19.41], [5.15, 4.01, 20.78], [1.72, 4.01, 20.78], [0.0, 0.0, 20.78], [3.43, 5.49, 22.14], [0.0, 2.64, 22.26], [3.43, 1.36, 23.3], [0.0, 6.53, 23.42], [1.72, 0.0, 24.78], [5.15, 0.0, 24.78], [3.43, 4.01, 24.78], [6.86, 1.39, 26.2], [3.42, 6.63, 26.27], [6.82, 5.51, 27.28], [3.46, 2.43, 27.41], [5.19, 4.0, 28.6], [1.71, 4.05, 28.49], [7.19, 7.04, 30.58], [3.41, 5.01, 30.32], [0.12, 2.8, 30.26], [6.27, 2.79, 42.8], [4.04, 4.8, 43.08], [1.65, 4.79, 43.08], [2.84, 2.79, 41.0], [7.46, 4.8, 40.98], [5.09, 4.8, 40.98], [6.28, 2.79, 38.91], [3.99, 4.8, 38.93], [1.7, 4.8, 38.93], [2.74, 2.81, 36.99], [7.38, 4.79, 36.85], [5.0, 4.8, 36.84], [5.96, 2.79, 34.95], [3.57, 4.81, 34.87], [1.13, 4.81, 34.39], [2.52, 2.86, 32.81], [7.02, 4.9, 32.1], [4.83, 4.72, 32.94], [6.27, 6.8, 42.8], [4.04, 0.79, 43.08], [1.65, 0.78, 43.08], [2.84, 6.8, 41.0], [7.46, 0.79, 40.98], [5.09, 0.79, 40.98], [6.28, 6.8, 38.91], [3.99, 0.79, 38.93], [1.7, 0.79, 38.93], [2.67, 6.8, 36.91], [7.35, 0.78, 36.91], [5.01, 0.79, 36.83], [5.96, 6.82, 34.96], [3.64, 0.81, 34.88], [1.29, 0.82, 34.67], [2.59, 6.78, 32.81], [7.03, 0.69, 32.6], [4.69, 0.85, 32.79]], "largest_force_eV_per_A": 0.055}, "notes_on_the_results": {"warnings": ["The joined cell has rearranged, moving an atom of Te in Ga₂Te₅ by 2.1 Å, and another search could end elsewhere."]}, "run_times": ["structure search with the learned potential PET-MAD and D3 (78 atoms): 134 s on 16 vCPUs (Intel Xeon).", "r²SCAN+rVV10 potentials and edges of a bulk crystal in our DFT code (7 atoms): 7 s on 16 vCPUs (Intel Xeon).", "HSE06 band edges of a bulk crystal in our DFT code (7 atoms): 8 s on 16 vCPUs (AMD EPYC).", "r²SCAN+rVV10 relaxation of a slab in our DFT code, 3 runs (36 to 78 atoms): 33 to 643 s each on 16 vCPUs (AMD EPYC, Intel Xeon).", "r²SCAN+rVV10 single point of a slab in our DFT code, 3 runs (36 to 78 atoms): 35 to 384 s each on 16 vCPUs (Intel Xeon)."]}